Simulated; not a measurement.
{"series": "Selective deposition: each precursor on a layer of tBuCOOH [pivalic acid] on bare TiN(100)", "what_changes": "the precursor", "about": "These values are gathered from the members' own records, and the series may have further members that aren't given here. A pair of members is compared in the methods that have both. The methods disagree on it if two put it in opposite orders, each by more than any stated margin, and it's otherwise too close to tell if one is within that margin. Signs are counted likewise. A percentage is null where the mean size is within the margin. Agreement between methods doesn't show that they're right.", "quantities": [{"quantity": "the whole precursor's adsorption energy on the full layer, in eV", "methods_and_checks": ["Plane-wave PAW DFT on slabs in the DFT code. Learned potentials proposed the structures, r²SCAN+rVV10 converged them, and any other method is a single point on those. Energies have no zero-point terms. Each member has the fastest of its searched reactions, by transition-state theory at 250 °C and 10 Pa, so the sort can change along the series. A product can fall back until its by-product leaves, or until a further step uses it up, which is assumed to take a second. An H atom that splits off an arriving molecule on a metal is assumed not to return. The layer is one packing in a small periodic cell, on an ideal slab, and a missing molecule repeats in every cell. A real layer has a range of gaps, and boundaries and dirt, and can spread aside to make room. A co-reactant can also change it, as by hydrolysing a silane's remaining ligands. So these numbers don't say whether a real film grows. No barrier in a layer has been checked against a measurement. Forty cases on layers were searched again, from another seed and with twice the effort. In r²SCAN+rVV10, 76 bound states moved by 0.06 eV on average (5% of the binding), and three were lower by 0.2 to 0.9 eV. 126 reactions' tops moved by 0.15 eV (13% of their mean distance from the gas's level): 12 were lower by 0.2 to 1.3 eV, and 14 higher by 0.2 to 1.0. So the fastest rate at 250 °C moved over a hundredfold on 17 of 75 faces. Both searches share their potentials and their rules for sites, and can miss the same path. These are calculated steps on ideal slabs, and no forecast of whether or where a film grows, even where the methods agree. A rule that we built on such steps called 22 of 50 published cases of selective deposition rightly (44%), where always saying “no selectivity” gets 25."], "members": [{"member": "Mo(CO)₆ [hexacarbonylmolybdenum]", "r²SCAN+rVV10": -0.42, "rev-vdW-DF2": -0.33, "optB88-vdW": -0.53}, {"member": "MoCl₅ [molybdenum pentachloride]", "note": "It's held by a transfer of charge, with no bond, and so this depends on its coverage.", "r²SCAN+rVV10": -1.63, "rev-vdW-DF2": -1.23, "optB88-vdW": -1.46}, {"member": "MoO₂Cl₂ [dichlorodioxomolybdenum]", "note": "It's held by a transfer of charge, with no bond, and so this depends on its coverage.", "r²SCAN+rVV10": -0.66, "rev-vdW-DF2": -0.53, "optB88-vdW": -0.7}, {"member": "RuO₄ [ruthenium tetroxide]", "note": "It's held by a transfer of charge, with no bond, and so this depends on its coverage.", "r²SCAN+rVV10": -1.09, "rev-vdW-DF2": -0.89, "optB88-vdW": -1.06}]}, {"quantity": "the energy of the fastest reaction's top on the full layer, from the reactants, in eV", "methods_and_checks": ["Plane-wave PAW DFT on slabs in the DFT code. Learned potentials proposed the structures, r²SCAN+rVV10 converged them, and any other method is a single point on those. Energies have no zero-point terms. Each member has the fastest of its searched reactions, by transition-state theory at 250 °C and 10 Pa, so the sort can change along the series. A product can fall back until its by-product leaves, or until a further step uses it up, which is assumed to take a second. An H atom that splits off an arriving molecule on a metal is assumed not to return. The layer is one packing in a small periodic cell, on an ideal slab, and a missing molecule repeats in every cell. A real layer has a range of gaps, and boundaries and dirt, and can spread aside to make room. A co-reactant can also change it, as by hydrolysing a silane's remaining ligands. So these numbers don't say whether a real film grows. No barrier in a layer has been checked against a measurement. Forty cases on layers were searched again, from another seed and with twice the effort. In r²SCAN+rVV10, 76 bound states moved by 0.06 eV on average (5% of the binding), and three were lower by 0.2 to 0.9 eV. 126 reactions' tops moved by 0.15 eV (13% of their mean distance from the gas's level): 12 were lower by 0.2 to 1.3 eV, and 14 higher by 0.2 to 1.0. So the fastest rate at 250 °C moved over a hundredfold on 17 of 75 faces. Both searches share their potentials and their rules for sites, and can miss the same path. These are calculated steps on ideal slabs, and no forecast of whether or where a film grows, even where the methods agree. A rule that we built on such steps called 22 of 50 published cases of selective deposition rightly (44%), where always saying “no selectivity” gets 25."], "members": [{"member": "Mo(CO)₆ [hexacarbonylmolybdenum]", "note": "[C₅H₉O₂]* + Mo(CO)₆ → [C₅H₉O₂]Mo(CO)₅* + CO, where the inhibitor's group is in square brackets. Its top is a constrained structure, and no saddle.", "r²SCAN+rVV10": 5.02, "rev-vdW-DF2": 5.47, "optB88-vdW": 5.16}, {"member": "MoCl₅ [molybdenum pentachloride]", "note": "MoCl₅ → MoCl₄* + Cl*. Its product has no bond to the surface, and may desorb.", "r²SCAN+rVV10": -0.15, "rev-vdW-DF2": 0.57, "optB88-vdW": 0.26}, {"member": "MoO₂Cl₂ [dichlorodioxomolybdenum]", "note": "MoO₂Cl₂ → MoO₂Cl* + Cl*. Its product has a MoO₂Cl with no bond to the face or the layer. Whether that would stay wasn't calculated. The single point of the reaction's top lies 0.20 eV below the run that made its structure, so the two are probably in different electronic states.", "r²SCAN+rVV10": 1.12, "rev-vdW-DF2": 1.59, "optB88-vdW": 1.32}, {"member": "RuO₄ [ruthenium tetroxide]", "note": "RuO₄ → RuO₃* + O*. Its top is a constrained structure, and no saddle.", "r²SCAN+rVV10": 0.13, "rev-vdW-DF2": 0.7, "optB88-vdW": 0.48}]}, {"quantity": "the whole precursor's adsorption energy on the layer with one molecule missing, in eV", "methods_and_checks": ["Plane-wave PAW DFT on slabs in the DFT code. Learned potentials proposed the structures, r²SCAN+rVV10 converged them, and any other method is a single point on those. Energies have no zero-point terms. Each member has the fastest of its searched reactions, by transition-state theory at 250 °C and 10 Pa, so the sort can change along the series. A product can fall back until its by-product leaves, or until a further step uses it up, which is assumed to take a second. An H atom that splits off an arriving molecule on a metal is assumed not to return. The layer is one packing in a small periodic cell, on an ideal slab, and a missing molecule repeats in every cell. A real layer has a range of gaps, and boundaries and dirt, and can spread aside to make room. A co-reactant can also change it, as by hydrolysing a silane's remaining ligands. So these numbers don't say whether a real film grows. No barrier in a layer has been checked against a measurement. Forty cases on layers were searched again, from another seed and with twice the effort. In r²SCAN+rVV10, 76 bound states moved by 0.06 eV on average (5% of the binding), and three were lower by 0.2 to 0.9 eV. 126 reactions' tops moved by 0.15 eV (13% of their mean distance from the gas's level): 12 were lower by 0.2 to 1.3 eV, and 14 higher by 0.2 to 1.0. So the fastest rate at 250 °C moved over a hundredfold on 17 of 75 faces. Both searches share their potentials and their rules for sites, and can miss the same path. These are calculated steps on ideal slabs, and no forecast of whether or where a film grows, even where the methods agree. A rule that we built on such steps called 22 of 50 published cases of selective deposition rightly (44%), where always saying “no selectivity” gets 25."], "members": [{"member": "Mo(CO)₆ [hexacarbonylmolybdenum]", "r²SCAN+rVV10": -0.42, "rev-vdW-DF2": -0.3, "optB88-vdW": -0.55}, {"member": "MoCl₅ [molybdenum pentachloride]", "note": "It's held by a transfer of charge, with no bond, and so this depends on its coverage.", "r²SCAN+rVV10": -1.76, "rev-vdW-DF2": -1.3, "optB88-vdW": -1.54}, {"member": "MoO₂Cl₂ [dichlorodioxomolybdenum]", "note": "It binds more strongly beyond a barrier to its entry. It's held by a transfer of charge, with no bond, and so this depends on its coverage.", "r²SCAN+rVV10": -0.81, "rev-vdW-DF2": -0.6, "optB88-vdW": -0.8}, {"member": "RuO₄ [ruthenium tetroxide]", "r²SCAN+rVV10": -4.73, "rev-vdW-DF2": -3.55, "optB88-vdW": -3.98}]}, {"quantity": "the energy of the fastest reaction's top on the layer with one molecule missing, from the reactants, in eV", "methods_and_checks": ["Plane-wave PAW DFT on slabs in the DFT code. Learned potentials proposed the structures, r²SCAN+rVV10 converged them, and any other method is a single point on those. Energies have no zero-point terms. Each member has the fastest of its searched reactions, by transition-state theory at 250 °C and 10 Pa, so the sort can change along the series. A product can fall back until its by-product leaves, or until a further step uses it up, which is assumed to take a second. An H atom that splits off an arriving molecule on a metal is assumed not to return. The layer is one packing in a small periodic cell, on an ideal slab, and a missing molecule repeats in every cell. A real layer has a range of gaps, and boundaries and dirt, and can spread aside to make room. A co-reactant can also change it, as by hydrolysing a silane's remaining ligands. So these numbers don't say whether a real film grows. No barrier in a layer has been checked against a measurement. Forty cases on layers were searched again, from another seed and with twice the effort. In r²SCAN+rVV10, 76 bound states moved by 0.06 eV on average (5% of the binding), and three were lower by 0.2 to 0.9 eV. 126 reactions' tops moved by 0.15 eV (13% of their mean distance from the gas's level): 12 were lower by 0.2 to 1.3 eV, and 14 higher by 0.2 to 1.0. So the fastest rate at 250 °C moved over a hundredfold on 17 of 75 faces. Both searches share their potentials and their rules for sites, and can miss the same path. These are calculated steps on ideal slabs, and no forecast of whether or where a film grows, even where the methods agree. A rule that we built on such steps called 22 of 50 published cases of selective deposition rightly (44%), where always saying “no selectivity” gets 25."], "members": [{"member": "Mo(CO)₆ [hexacarbonylmolybdenum]", "note": "Mo(CO)₆ → Mo(CO)₅* + CO*.", "r²SCAN+rVV10": 2.2, "rev-vdW-DF2": 2.75, "optB88-vdW": 2.32}, {"member": "MoCl₅ [molybdenum pentachloride]", "note": "MoCl₅ → MoCl₄* + Cl*. Its product has a MoCl₄ with no bond to the face or the layer. Whether that would stay wasn't calculated.", "r²SCAN+rVV10": -1.44, "rev-vdW-DF2": -0.59, "optB88-vdW": -0.96}, {"member": "MoO₂Cl₂ [dichlorodioxomolybdenum]", "note": "MoO₂Cl₂ → MoO₂Cl₂*, between the inhibitors. Its top is a constrained structure, and no saddle.", "r²SCAN+rVV10": -0.6, "rev-vdW-DF2": -0.04, "optB88-vdW": -0.34}, {"member": "RuO₄ [ruthenium tetroxide]", "note": "RuO₄ → its products* (Ru–O parted). It's taken to have no barrier, which DFT didn't test."}]}]}